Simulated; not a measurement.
{"material": "Pa-3 PdSb₂(100) on Fm-3m BaS(100)", "family": "metals on semiconductors and insulators", "design": {"substrate": "BaS", "film": "PdSb2", "fit": 1}, "method": "One abrupt interface between two stoichiometric slabs in vacuum, at 0 K, with the film strained to the substrate. Indices are on the axes of each space group's standard setting. Each crystal was relaxed beforehand in r²SCAN+rVV10 in VASP. The learned potential PET-MAD ranked its faces and endings, and with D3 chose the arrangement, and but for magnetic metals and some other magnets set the film's thinning and inner displacements and each slab's far face, which DFT holds as they are. r²SCAN+rVV10 in our DFT code (PAW, 480 eV, dipole correction) relaxed up to 6 Å on each side of the interface, and the same atoms of each slab alone, for up to three pairs of endings. The values are those of the pair with the highest work of separation less the cost of its two cuts, which is the potential's less what the bare slabs gain in DFT. Band edges are those of the unstrained bulk crystals in HSE06, plus any spin–orbit shift from r²SCAN in VASP, lined up by the atoms' potentials in each slab's middle, and followed to the interface along any field there.", "check_against_measurements": {"summary": "The barriers were compared with published measurements on 249 pairs, whatever face was measured and with a pair's two barriers related by its measured gap, and were 0.45 eV off for electrons and 0.53 for holes (root mean square), with the largest misses on wide gaps. Their differences between two substrates under one metal beat predicting none, though for electrons only narrowly without the gaps of over 5 eV, but those between two metals on one substrate didn't: they were 0.44 eV off against 0.38, though 70% of those measured at 0.2 eV or more had the right sign. The works were compared with those of 62 pairs, mostly from liquid drops on ceramics or glass and then raised by 28% (the median by which the solid metals' calculated surface energies exceed their liquids' measured surface tensions), and were 0.76 J/m² too high on average, most of all on nitrides, SiC and diamond, and their differences were worse than predicting none (1.04 against 0.54 J/m²). The dipole is unchecked. Where two metals' barriers were calculated to differ by 0.65 eV or more, the measured difference was typically a third of that, so a ranking of metals is the calculation's, and may not hold in real contacts. The 25 electron barriers that were calculated at 0.6 eV or less, with 1.5 eV or more for holes, were 0.5 eV too low on average. About a fifth of the library was added after this comparison: most of its magnets, ordered alloys and semimetals, every crystal of over 24 atoms, and those with Pr, Nd or a noble gas. Eleven electron barriers with those metals, seven of them Cr's, were then 0.77 eV off, or 0.43 without Cr on BN, which was 2.2 eV too low. Three more were stopped unfinished.", "properties": {"electron barrier": {"bar": "missed, with an error in a change of substrate of 0.63 eV, against a bar of 0.40 and 1.31 for predicting no change", "least_change_taken_as_resolved": "0.65 eV"}, "hole barrier": {"bar": "missed, with an error in a change of substrate of 0.80 eV, against a bar of 0.40 and 1.71 for predicting no change", "least_change_taken_as_resolved": "0.8 eV"}}, "failed": {"a barrier's change between two metals on one substrate": "an error of 0.44 eV, against a bar of 0.40 and 0.38 for predicting no change", "work of separation": "an error in a change of 1.04 J/m², against a bar of 0.45 and 0.54 for predicting no change"}}, "known_limit": "Against measurements of liquid metals on crystals with a gap, this method's works of separation did worse than predicting no change. They are those of ideal, clean faces, and can be many times the measured ones, above all on diamond, SiC and nitrides. Our DFT code often warns that a k-mesh, which is shifted off Γ, lacks the crystal's symmetry. For 107 bulk crystals with that warning, the HSE06 gaps were within 0.1 eV of VASP's. Its effect on the slabs is untested.", "warnings": ["Nothing tests how far the two crystals would react in time, or whether this interface could be grown. Other faces, endings or oxygen contents can give very different values."], "substrate": {"formula": "BaS", "space_group": "Fm-3m", "lattice_lengths_A": [6.388, 6.388, 6.388], "face": "(100)", "cells_in_the_ending": 1, "outer_planes_before_relaxing": "BaS, BaS at 3.2 Å", "on_the_relaxed_bare_face": "each element's outermost atom lies at a depth of 0.0 Å for Ba and 0.0 Å for S", "hse06_gap_eV": 3.07, "r2scan_rvv10_gap_without_spin_orbit_coupling_eV": 2.5, "spin_orbit_coupling_included": true, "bare_ionisation_energy_eV": 4.94, "bare_electron_affinity_eV": 1.88}, "film": {"formula": "PdSb2", "space_group": "Pa-3", "lattice_lengths_A": [6.495, 6.495, 6.495], "face": "(100)", "cells_in_the_ending": 1, "outer_planes_before_relaxing": "Sb₂, Pd₂ at 0.8 Å, Sb₂ at 1.6 Å", "on_the_relaxed_bare_face": "each element's outermost atom lies at a depth of 0.0 Å for Sb and 1.0 Å for Pd", "note": "The lattice lengths are the unstrained crystal's, and the bare levels the strained film's.", "bare_work_function_eV": 4.73}, "fit": "1 cell of PdSb₂(100) on 2 of BaS(100), with [001] along [001], in 40.8 Å² and 48 atoms; the film is strained by −1.6% and −1.6% in the plane and +1.6% along its normal", "values": {"electron_barrier_eV": 0.77, "hole_barrier_eV": 2.3, "work_of_separation_J_per_m2": 0.61, "shortest_distance_across_A": 2.95, "interface_dipole_eV": 2.08}, "standard_errors": {}, "definitions": {"electron_barrier_eV": "The substrate's conduction edge less the Fermi level.", "hole_barrier_eV": "The Fermi level less the substrate's valence edge.", "work_of_separation_J_per_m2": "The energy to part the interface into two relaxed slabs, with the film still strained.", "shortest_distance_across_A": "The shortest distance between an atom of the substrate and one of the film.", "interface_dipole_eV": "How far joining raises the film's levels against the substrate's, from where a common vacuum level puts them."}, "search": ["the learned potential PET-MAD, with D3's dispersion, relaxed 32 placings, and has a work of separation of 0.63 J/m² for this one", "BaS ends, before relaxing and in one cell of its face, in BaS, BaS at 3.2 Å", "PdSb₂ ends, before relaxing and in one cell of its face, in Sb₂, Pd₂ at 0.8 Å, Sb₂ at 1.6 Å"], "other_endings": [], "bonding": "shortest distance across 2.95 Å (Sb–S, the film's atom first); contacts within 1.17 times their covalent radii and 0.7 Å of both atoms' shortest: Pd–Ba 4.9 per nm² at 3.45–3.46 Å, Sb–Ba 2.5 per nm² at 3.66 Å", "structure": {"cell_A": [[4.517, 4.517, 0.0], [-4.517, 4.517, 0.0], [0.0, 0.0, 43.2]], "symbols": "Ba S Ba S Ba S Ba S Ba S Ba S Ba S Ba S Ba S Ba S Ba S Ba S Sb Sb Pd Pd Sb Sb Sb Sb Pd Pd Sb Sb Sb Sb Pd Pd Sb Sb Sb Sb Pd Pd Sb Sb", "substrate_atoms": 24, "positions_from_the_learned_potential_A": [[-2.26, 6.78, 6.62], [-4.51, 4.52, 6.63], [0.0, 0.0, 9.76], [2.26, 2.26, 9.75], [2.26, 2.26, 12.97], [0.0, 0.0, 12.97], [0.0, 0.0, 16.17], [2.26, 2.26, 16.17], [2.24, 2.26, 19.34], [0.0, 9.02, 19.39], [0.03, 8.98, 22.58], [2.2, 2.26, 22.5], [-2.26, 2.26, 6.62], [0.0, 4.52, 6.63], [0.0, 4.52, 9.76], [-2.26, 2.26, 9.75], [2.26, 6.78, 12.97], [0.0, 4.52, 12.97], [0.0, 4.52, 16.17], [2.26, 6.78, 16.17], [2.26, 6.76, 19.34], [-0.02, 4.52, 19.39], [-0.05, 4.55, 22.57], [2.26, 6.73, 22.51], [-3.35, 4.41, 36.57], [-0.13, 5.71, 36.58], [2.09, 6.68, 35.53], [-2.38, 6.64, 35.54], [3.29, 4.4, 34.99], [-0.14, 3.33, 34.99], [-2.58, 5.34, 33.29], [0.79, 6.49, 33.28], [-0.3, 4.23, 32.43], [4.2, 4.24, 32.44], [1.95, 3.1, 31.59], [-1.44, 1.98, 31.58], [-3.72, 4.25, 29.99], [-0.29, 5.34, 29.99], [1.94, 6.53, 29.16], [-2.53, 6.48, 29.17], [3.02, 4.26, 28.31], [-0.28, 3.05, 28.31], [-2.37, 5.51, 26.64], [0.97, 6.69, 26.64], [-0.1, 4.43, 25.96], [4.41, 4.45, 25.96], [2.18, 3.41, 25.19], [-1.13, 2.21, 25.18]], "relaxed_positions_A": [[-2.26, 6.78, 6.62], [-4.51, 4.52, 6.63], [0.0, 0.0, 9.76], [2.26, 2.26, 9.75], [2.26, 2.26, 12.97], [0.0, 0.0, 12.97], [0.0, 0.0, 16.17], [2.26, 2.26, 16.17], [2.25, 2.28, 19.35], [0.01, 9.02, 19.37], [0.04, 8.99, 22.57], [2.19, 2.26, 22.49], [-2.26, 2.26, 6.62], [0.0, 4.52, 6.63], [0.0, 4.52, 9.76], [-2.26, 2.26, 9.75], [2.26, 6.78, 12.97], [0.0, 4.52, 12.97], [0.0, 4.52, 16.17], [2.26, 6.78, 16.17], [2.27, 6.77, 19.35], [-0.01, 4.53, 19.37], [-0.05, 4.56, 22.56], [2.26, 6.72, 22.49], [-3.36, 4.39, 36.57], [-0.14, 5.7, 36.58], [2.08, 6.67, 35.53], [-2.39, 6.62, 35.54], [3.29, 4.38, 34.99], [-0.15, 3.31, 34.99], [-2.58, 5.32, 33.28], [0.78, 6.48, 33.28], [-0.31, 4.22, 32.43], [4.19, 4.23, 32.43], [1.94, 3.09, 31.58], [-1.45, 1.97, 31.58], [-3.74, 4.24, 29.99], [-0.3, 5.32, 29.99], [1.92, 6.5, 29.18], [-2.55, 6.46, 29.18], [3.0, 4.22, 28.34], [-0.32, 3.02, 28.34], [-2.36, 5.55, 26.65], [1.01, 6.69, 26.65], [-0.08, 4.45, 26.02], [4.43, 4.46, 26.02], [2.21, 3.45, 25.21], [-1.09, 2.23, 25.21]], "largest_force_eV_per_A": 0.042}, "run_times": ["structure search with the learned potential PET-MAD and D3 (48 atoms): 66 s on 16 vCPUs (AMD EPYC).", "r²SCAN+rVV10 potentials and edges of a bulk crystal in our DFT code (2 atoms): 5 s on 16 vCPUs (AMD EPYC).", "HSE06 band edges of a bulk crystal in our DFT code (2 atoms): 8 s on 16 vCPUs (AMD EPYC).", "r²SCAN+rVV10 relaxation of a slab in our DFT code, 3 runs (24 to 48 atoms): 42 to 291 s each on 16 vCPUs (AMD EPYC, Intel Xeon).", "r²SCAN+rVV10 single point of a slab in our DFT code, 3 runs (24 to 48 atoms): 55 to 154 s each on 16 vCPUs (Intel Xeon)."]}